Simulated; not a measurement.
{"property": "nucleation of a metal on a surface: a small cluster, flat against heaped", "metal": "Re", "atoms": 4, "substrate": "bare TiC(100)", "series": ["Re clusters on bare TiC(100), by the number of atoms", "Clusters of 4 atoms on bare TiC(100), by the metal", "Clusters of 4 Re atoms, by the substrate"], "slab": "The slab was cut from the bulk crystal, with 4 atomic layers. The lowest 2 are held at the bulk's places. Its cell has 104 atoms. ", "method": "Plane-wave PAW DFT, with a dipole correction, a 3×3 k-mesh and 0.15 eV of Gaussian smearing, from which the energies are extrapolated to none. r²SCAN+rVV10 (cutoff 450 eV) chose the structures. RPBE (420 eV) and PBEsol (420 eV) relaxed those again wherever they give a value, with no wider search. All are on r²SCAN+rVV10's lattice. In the DFT code each final energy had a search for lower electronic states with collinear spins, which doesn't try every magnetic order. There is no spin–orbit, zero-point or thermal term, and no vibrations were calculated. The free atom is in each method's lowest state, which needn't be the real atom's.", "search": "The learned potentials PET-MAD-S v1.6.0 and PET-OMat-S v1.0.0 (with D3) and a third one relaxed 450 random, grown and altered starts, and any that split or came within 4.3 Å of its periodic image was dropped. r²SCAN+rVV10 at 450 eV on a 2×2 k-mesh shifted off Γ began to relax 16 of their low structures, and went on with 3, of which 2 had the full settings. A potential also chose some of the relaxations' steps, but every structure here ends on DFT's own forces (at most 0.06 eV/Å, or 0.08 in the other relaxed methods).", "definitions": "A cluster is heaped if an atom sits on top of others, or stands over 1.2 Å above one and clearly further from the slab, so an upright one counts. Any other is called flat, and can be tilted, puckered or even three-dimensional. Either may be a saddle. One under which a bond of the slab has parted counts apart, as reacted. Reactions, alloying and defects weren't searched for. But for their difference, the energies are of the lower of flat and heaped, and a positive binding is a gain.", "known_errors": "This method missed our own marks against measurements. In r²SCAN+rVV10, dimers' binding on metals had a median error of 47% (0.09 eV; always guessing the measured median gives 34%), too strong in 6 of 14, with the right sign in 10 of 11 changes over 0.1 eV. Lone atoms' binding, nearly all on metals, had a median error of 26% (0.53 eV; always guessing the measured median gives 15%), too strong in 21 of 26, with the right sign in 48 of 62 changes over 0.1 eV. Whether the flat cluster of six is the lower gave the observed wetting in 50 of 59 pairs, and wrongly said 'wets' in 9 and 'does not wet' in 0, while guessing that metals alone are wetted gets 50. No nitride, silica or passivated face was among these. A search of twice the effort from another seed, on 25 random pairs of this sort, ended over 0.1 eV lower for 8 of 129 structures and as much higher for 1 (by at most 1.2 eV, or 11% of that one's binding against free atoms). It found 6 forms that the first hadn't, and missed 3. With a denser mesh (and a metal one layer thicker) or a wider sheet, the binding per atom of 12 clusters of four against free atoms moved by at most 0.09 eV (2%). Heaped less flat moved by at most 0.11 eV (10% of its mean size), but for one case whose new search missed the lowest heap, by 2.0 eV.", "energies_eV": {"heaped less flat, for the whole cluster (positive if flat is lower)": {"r²SCAN+rVV10": 3.11, "PBEsol": 3.07}, "binding per atom, against lone adatoms": {"r²SCAN+rVV10": 1.46, "RPBE": 1.38, "PBEsol": 1.48}, "binding of the last atom, against a lone adatom": {"r²SCAN+rVV10": 3.59, "RPBE": 3.34, "PBEsol": 3.59}, "energy per atom over the bulk metal": {"r²SCAN+rVV10": 1.87, "RPBE": 1.68, "PBEsol": 1.8}, "binding per atom, against free atoms": {"r²SCAN+rVV10": 6.09, "RPBE": 5.37, "PBEsol": 6.99}, "binding against two clusters, of 2 and 2 atoms": {"r²SCAN+rVV10": 4.57, "RPBE": 3.97, "PBEsol": 4.53}}, "agreement_on_the_sign": {"heaped less flat, for the whole cluster (positive if flat is lower)": "all 2 methods agree", "binding per atom, against lone adatoms": "all 3 methods agree"}, "changes_of_form": ["In RPBE the heaped cluster reacted with the surface."], "structures_in_r²SCAN+rVV10": {"surface_cell_ang": [[11.02, 0.0], [0.0, 11.02]], "flat": {"shape": "planar", "raised_atoms": 0, "distances_between_neighbours_ang": [2.37, 2.37, 2.37, 2.37], "each_atom's_nearest_in_the_slab_ang": ["C 1.95", "C 1.95", "C 1.95", "C 1.94"], "heights_over_the_clean_slab's_highest_atom_but_H_ang": [1.93, 1.93, 1.93, 1.93], "largest_move_of_a_slab_atom_but_H_ang": 0.1, "bader_charge_e": 0.43, "atoms'_Hirshfeld_moments_muB": [0.6, 0.5, 0.6, 0.6], "moment_of_the_cell_muB": 2.7, "work_function_eV": 4.37, "binding_within_the_cluster_lifted_off_and_frozen_eV": 11.34, "binding_of_that_frozen_cluster_to_the_slab_eV": 13.02, "distance_to_its_periodic_image_ang": 7.8, "atoms_from_its_middle_ang": ["Re 1.64 0.33 0.00", "Re 0.33 -1.64 0.00", "Re -1.64 -0.33 0.00", "Re -0.33 1.65 0.00"], "nearest_slab_atoms_ang": ["C -0.43 2.16 -1.87", "C 2.16 0.43 -1.87", "C -2.16 -0.44 -1.87", "C 0.43 -2.16 -1.87", "Ti 0.00 0.00 -2.10", "Ti -2.62 1.75 -2.01", "Ti 1.75 2.62 -2.01", "Ti -1.75 -2.63 -2.01", "Ti 2.62 -1.75 -2.01", "Ti -0.87 4.30 -2.05", "Ti 4.30 0.87 -2.05", "Ti -4.30 -0.87 -2.05"]}, "heaped": {"shape": "three-dimensional", "raised_atoms": 1, "distances_between_neighbours_ang": [2.29, 2.5, 2.51, 2.67, 2.67, 2.98], "each_atom's_nearest_in_the_slab_ang": ["C 2.04", "C 1.95, C 2.02", "C 3.25", "C 1.95, C 2.02"], "heights_over_the_clean_slab's_highest_atom_but_H_ang": [1.97, 1.8, 3.69, 1.81], "largest_move_of_a_slab_atom_but_H_ang": 0.87, "bader_charge_e": 0.91, "atoms'_Hirshfeld_moments_muB": [0.7, 0.0, 0.0, 0.0], "moment_of_the_cell_muB": 0.6, "work_function_eV": 4.03, "binding_within_the_cluster_lifted_off_and_frozen_eV": 9.82, "binding_of_that_frozen_cluster_to_the_slab_eV": 11.42, "distance_to_its_periodic_image_ang": 8.4, "atoms_from_its_middle_ang": ["Re 1.23 -0.82 -0.35", "Re -1.43 -0.83 -0.52", "Re -0.02 0.01 1.37", "Re 0.22 1.65 -0.51"], "nearest_slab_atoms_ang": ["C -1.17 0.79 -1.57", "C 0.81 3.04 -1.85", "C -2.49 -1.91 -1.87", "C 1.83 -1.22 -2.26", "Ti -0.24 -1.80 -2.38", "Ti 1.56 0.92 -2.38", "Ti -3.09 0.23 -2.42", "Ti -1.39 2.79 -2.42"]}}, "lone_adatom": {"binding_against_the_free_atom_eV": {"r²SCAN+rVV10": 4.63, "RPBE": 3.98, "PBEsol": 5.51}, "in_r²SCAN+rVV10": {"each_atom's_nearest_in_the_slab_ang": ["C 1.89, C 1.89"], "heights_over_the_clean_slab's_highest_atom_but_H_ang": [1.54], "largest_move_of_a_slab_atom_but_H_ang": 0.36, "bader_charge_e": 0.38, "atoms'_Hirshfeld_moments_muB": [0.0], "moment_of_the_cell_muB": 0.0, "work_function_eV": 3.92}}, "free_atom's_unpaired_electrons": {"r²SCAN+rVV10": 5.0, "RPBE": 5.0, "PBEsol": 5.0}, "bulk_metal_cohesive_energy_eV": {"r²SCAN+rVV10": 7.96, "RPBE": 7.04, "PBEsol": 8.79}, "clean_slab_in_r²SCAN+rVV10": {"work_function_eV": 4.5}, "other_runs": "Those of the lone adatom, the clean slab and the other references are in this pair's record of two atoms, and each smaller cluster's in its own.", "run_times": ["relaxations with a learned potential, and not DFT, 5 runs (108 atoms): 1 to 14 s each on one shared H100.", "search for a cluster's structures on the learned potential PET-MAD-S v1.6.0 (108 atoms): 405 s on 8 vCPUs (Intel Xeon).", "search for a cluster's structures on the learned potential PET-OMat-S v1.0.0 (108 atoms): 385 s on 8 vCPUs (Intel Xeon).", "r²SCAN+rVV10 points of a first look at a cluster, in the DFT code, 9 runs (108 atoms): 13 to 19 s each on one H100.", "r²SCAN+rVV10 points of a first look at a cluster (first steps chosen on PET-MAD-S v1.6.0, corrected to them), in the DFT code, 4 runs (108 atoms): 27 to 29 s each on one H100.", "r²SCAN+rVV10 points of a first look at a cluster (first steps chosen on PET-OMat-S v1.0.0, corrected to them), in the DFT code, 3 runs (108 atoms): 19 to 25 s each on one H100.", "r²SCAN+rVV10 points that relax a cluster (first steps chosen on PET-OMat-S v1.0.0, corrected to them), in the DFT code (108 atoms): 33 s on one H100.", "r²SCAN+rVV10 points that relax a cluster, with the search for lower states (first steps chosen on PET-OMat-S v1.0.0, corrected to them), in the DFT code (108 atoms): 96 s on one H100.", "r²SCAN+rVV10 points that relax a cluster, with the search for lower states, in the DFT code (108 atoms): 42 s on one H100.", "RPBE points that relax a cluster, with the search for lower states (first steps chosen on PET-OMat-S v1.0.0, corrected to them), in the DFT code (108 atoms): 70 s on one H100.", "PBEsol points that relax a cluster, with the search for lower states (first steps chosen on PET-OMat-S v1.0.0, corrected to them), in the DFT code (108 atoms): 42 s on one H100.", "r²SCAN+rVV10 single points of a cluster lifted off its slab, with the search for lower states, in the DFT code, 2 runs (4 atoms): 21 to 28 s each on one H100.", "RPBE points that relax a cluster, with the search for lower states, in the DFT code (108 atoms): 41 s on one H100.", "PBEsol points that relax a cluster, with the search for lower states, in the DFT code (108 atoms): 37 s on one H100."]}